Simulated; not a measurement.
{"formula": "Sr2SeAt2", "space_group": "P-3m1", "property": "Bader charges", "method": {"name": "r²SCAN+rVV10, with Bader's analysis of the density", "program": "our DFT code", "known_error": "In our tests on over 100 crystals, our DFT code's and VASP's mean charges of an element differed by 0.01 e in the median, and by about 0.3 e at most, in perchlorates, where our DFT code's match a calculation with all the electrons."}, "notes": ["A Bader charge is not an oxidation state: in a salt it's usually smaller, and in an alloy it also counts how the atoms share the space.", "Our own script averages the atoms' charges, and gives any maximum of the density on a bond between two like atoms of a non-metal or metalloid to those atoms.", "The values leave out spin–orbit coupling.", "The remaining notes are on the crystal's structure and ground state.", "Nearly all the compounds of At from which the hull is built are copies of like elements' compounds, so a missing competing phase is likelier than usual.", "Spin–orbit coupling, left out unless a result names it, is strong in At. In our r²SCAN tests it raised four astatides' formation energies by 0.2 eV per At atom, lowered KAtF₄'s by as much, and narrowed the astatides' gaps by up to 0.9 eV.", "The gap in r²SCAN+rVV10 is typically 20 to 30% too narrow, by our tests.", "With spin–orbit coupling a gap in r²SCAN+rVV10 is usually too narrow, so it needn't be nearer the real one than the gap without."], "values": {"mean_charges_e": {"Sr": 1.5, "Se": -1.53, "At": -0.74}, "mean_basin_volumes_Å3": {"Sr": 20.3, "Se": 43.7, "At": 57.6}}, "structure": {"cell": {"a": 4.58, "c": 11.039}, "sites": [["Sr", "2d", "1/3", "2/3", 0.1585], ["Se", "1a", 0, 0, 0], ["At", "2d", "1/3", "2/3", 0.6571]], "relaxed_in": "r²SCAN+rVV10", "starting_structure": "a guess, made by putting other elements into another crystal's structure, with its cell estimated from like compounds, by learned potentials and a fit to DFT's volumes"}, "ground_state": {"method": "r²SCAN+rVV10", "program": "our DFT code", "energy_above_hull_meV_per_atom": 20, "magnetic_order": "none"}, "run_times": {"this_property": ["Our DFT code, r²SCAN+rVV10 single point with Bader charges (5 atoms, 243 k-points): 22 s on 4 vCPUs (Intel Xeon)."]}}